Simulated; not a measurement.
{"formula": "TaPd2Pt", "space_group": "I-4m2", "property": "orbital make-up of the electronic states", "method": {"name": "r²SCAN, with Löwdin's projections of the states", "program": "our DFT code", "known_error": "In our tests on 61 crystals, our DFT code and VASP agreed within 0.05 eV on a centre and 1 point on a share nine times in ten, but another choice of orbitals often changes a share by 10 to 60% of itself, and typically moves a centre by 0.1 eV, or by 0.3 for an early metal's d and 0.7 for a metal's p."}, "notes": ["Our DFT code projects the states on free atoms' orbitals, made orthogonal by Löwdin's method, and our own script averages over energy, so counts and shares are approximate.", "A shell's centre is the mean energy of the middle 80% of its filled states, over all its element's atoms, and its marks are the means around their 10% and 90% points. Its count includes its share of the bonds, so a formally empty shell has one too.", "Energies are from the Fermi level, and states are counted down to −12 eV, or −17 for Ta 5d. A shell may have gaps between its marks, so its centre is a mean and needn't be a level. Weight in a distant band can pull a mark far out, and the centre too.", "Densities of states are of both spins, and are converged to about 5%, except beside narrow peaks and in dips. Those at the Fermi level are averaged over about 0.1 eV, so beside a steep edge they take in its tail.", "The rest of the states lies in shells that aren't named, such as most elements' outer s, or in no orbital, as between the atoms. Most metals' empty p shells aren't projected on, so their neighbours' counts and shares take in part of that weight.", "These states are calculated without spin–orbit coupling, which would split Pt 5d and Ta 5d."], "structure": {"cell": {"a": 3.926, "c": 7.94}, "sites": [["Ta", "2a", 0, 0, 0], ["Pd", "2b", 0, 0, 0.5], ["Pd", "2c", 0, 0.5, 0.25], ["Pt", "2d", 0, 0.5, 0.75]], "relaxed_in": "r²SCAN", "starting_structure": "a guess, made by putting other elements into another crystal's structure, and relaxing or resizing it with learned potentials"}, "values": {"filled_shells": {"Ta 5d": {"electrons_per_atom": 3.7, "centre_eV": -3.44, "lower_mark_eV": -6.1, "upper_mark_eV": -0.8}, "Pd 4d": {"electrons_per_atom": 9.2, "centre_eV": -3.64, "lower_mark_eV": -5.8, "upper_mark_eV": -1.5}, "Pt 5d": {"electrons_per_atom": 8.9, "centre_eV": -3.9, "lower_mark_eV": -5.9, "upper_mark_eV": -1.6}}, "states_at_the_fermi_level_per_eV_per_atom": 0.32, "mean_states_per_eV_per_atom_in_ranges_from_the_fermi_level": {"−1.5 to 0 eV": 0.7, "−0.3 to 0 eV": 0.35, "0 to 0.3 eV": 0.31, "0 to 1.5 eV": 0.57}, "shares_at_the_fermi_level_percent": {"Ta 5d": 44, "Pd 4d": 22, "Pt 5d": 9, "the rest": 24}, "states_at_the_fermi_level_per_eV_per_atom_of_its_element": {"Ta 5d": 0.56, "Pd 4d": 0.14, "Pt 5d": 0.12}}, "ground_state": {"method": "r²SCAN", "program": "our DFT code", "energy_above_hull_meV_per_atom": 0, "magnetic_order": "none"}, "notes_on_the_results": {"notes": ["Within 1.5 eV of the Fermi level the density of states, per eV and atom and averaged over about 0.1 eV, is highest (1.34) at −1.20 eV. Within 1.5 eV of the Fermi level it is lowest (0.31) at +0.15 eV."]}, "run_times": {"this_property": ["Our DFT code, r²SCAN single point with density of states (4 atoms, 10×10×10 k-mesh, 19×19×19 k-mesh for the density of states): 48 s on 4 vCPUs (AMD EPYC)."]}}